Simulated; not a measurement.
{"formula": "AsTe2", "space_group": "P2_1", "property": "effective masses", "method": {"name": "r²SCAN+rVV10 without spin–orbit coupling or phonons, as the bare bands' conductivity masses, averaged over each edge's carriers at 300 K", "program": "The DFT code and BoltzTraP2 26.3.1"}, "notes": ["A carrier's mass is the harmonic mean over directions.", "The distance to the next band is the least at one k-point, among the states within 0.1 eV of the edge.", "Spin–orbit coupling on its heavy atoms can change the masses markedly.", "Coordinates of k are in the reciprocal axes of the conventional cell.", "The remaining notes are on the crystal's structure and ground state.", "With spin–orbit coupling a gap in r²SCAN+rVV10 is usually too narrow, so it needn't be nearer the real one than the gap without."], "caution": "Some of these results are doubtful; see the notes after them.", "values": {"electron_mass_mₑ": 0.32, "electron_masses_by_direction_mₑ": {"along b": 0.13, "at 17° from the normal to the bc plane": 1.1, "at 17° from c": 1.5}, "electron_density_of_states_mass_mₑ": 0.85, "effective_density_of_conduction_states_at_300_K_per_cm3": 2e+19, "conduction_bottom_at": "Γ", "distance_to_the_next_conduction_band_eV": 0.59, "hole_mass_mₑ": 0.83, "hole_masses_by_direction_mₑ": {"at 19° from [10−1]": 0.52, "at 14° from [101]": 1.1, "along b": 1.3}, "hole_density_of_states_mass_mₑ": 2.3, "effective_density_of_valence_states_at_300_K_per_cm3": 8.5e+19, "valence_top_at": "near k = (0.23, 0, 0.03)", "distance_to_the_next_valence_band_eV": 0.02}, "structure": {"cell": {"a": 7.963, "b": 11.249, "c": 8.626, "beta": 105.52}, "sites": [["As", "2a", 0.0656, 0.0053, 0.1527], ["As", "2a", 0.05, 0.5, 0.3829], ["As", "2a", 0.2467, 0.7815, 0.9248], ["As", "2a", 0.3503, 0.7873, 0.4592], ["Te", "2a", 0.0087, 0.7731, 0.636], ["Te", "2a", 0.018, 0.7767, 0.1162], ["Te", "2a", 0.2832, 0.0101, 0.9571], ["Te", "2a", 0.2866, 0.0137, 0.4448], ["Te", "2a", 0.2708, 0.4972, 0.6808], ["Te", "2a", 0.2853, 0.5172, 0.2037], ["Te", "2a", 0.4189, 0.2744, 0.7193], ["Te", "2a", 0.4368, 0.294, 0.2401]], "relaxed_in": "r²SCAN+rVV10", "starting_structure": "a guess, made by putting other elements into another crystal's structure, and relaxing or resizing it with learned potentials"}, "ground_state": {"method": "r²SCAN+rVV10", "program": "dft", "energy_above_hull_meV_per_atom": 48, "magnetic_order": "none"}, "notes_on_the_results": {"notes": ["Spin–orbit coupling may invert these bands, which would make these masses false.", "The gap of these bands, 0.13 eV, is well under HSE06's with spin–orbit coupling, 0.27, so a light band's mass is probably too light.", "A check of the slopes at some points suggests that the interpolation makes the holes about 9% too heavy.", "The remaining notes are on the crystal's structure and ground state.", "In r²SCAN+rVV10, a gap as narrow as this crystal's is often half the real one, or less.", "Spin–orbit coupling takes the ground state's density of states at the Fermi level from 0.00 to 0.02 per eV per atom."], "on_the_method": {"known_error": "These bands' gap is far from HSE06's, which our tests don't cover, and a light band's mass can then be off by a factor of two or more."}}, "run_times": {"this_property": ["r²SCAN+rVV10 single point with band energies, 7 runs (24 atoms, 36 k-points): from 21 s (bands at 1 k-point) to 6.0 min (bands at 320 k-points) on 16 vCPUs (AMD EPYC), summing to 22 min.", "BoltzTraP2, band interpolation and Boltzmann transport (24 atoms, 8 bands, 685 irreducible k-points): 11 s on 4 vCPUs (AMD EPYC).", "Together these used 5.8 vCPU-hours."]}}